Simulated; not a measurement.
{"series": "Adsorption of SiH4 on TiN(111), beyond DFT", "what_changes": "how the surface is ended", "about": "These values are gathered from the members' own records, and the series may have further members that aren't given here. A pair of members is compared in the methods that have both. The methods disagree on it if two put it in opposite orders, each by more than any stated margin, and it's otherwise too close to tell if one is within that margin. Signs are counted likewise. A percentage is null where the mean size is within the margin. Agreement between methods doesn't show that they're right.", "quantities": [{"quantity": "adsorption energy, in eV", "methods_and_checks": ["Plane-wave PAW DFT, with one adsorbate in a periodic slab's cell. A learned potential proposed the poses, r²SCAN+rVV10 relaxed the best, and the other functionals took its lowest structure, which they relaxed again on metals and left as it was elsewhere, so another form may be lower in them. Each value is for the lowest structure found in which the adsorbate stays whole, counted from the clean slab and the free adsorbate, and is negative for binding. A member that reacted in every start, or in effect in its lowest structure, is missing. Reactions weren't searched for and no barrier was calculated, so a member with no remark on a lower product may be only metastable too. Members can also differ in their cell, as each one's coverage shows, and unlike surfaces in their slab's thickness and in how fully they're ended. The methods beyond DFT are single points on r²SCAN+rVV10's structures. The RPA takes the whole slab and PBEsol's orbitals, and rSE adds renormalised single excitations. A CCSD(T)-corrected value is RPA+rSE's on the slab, or failing that r²SCAN+rVV10's, plus CCSD(T)'s difference from it on a capped cluster."], "members": [{"member": "TiN(111), with a full layer of NH in the places of the next N", "note": "1.1 per nm²; no bond to the surface; in r²SCAN+rVV10 its class is unchecked against measurements; in RPA its class is unchecked against measurements", "RPA": -0.16, "r²SCAN+rVV10": -0.21, "rev-vdW-DF2": -0.2, "vdW-DF2": -0.21}, {"member": "TiN(111), with a full layer of O in the places of the next N", "note": "1.1 per nm²; no bond to the surface; in r²SCAN+rVV10 its class is unchecked against measurements; in RPA its class is unchecked against measurements", "RPA": -0.17, "r²SCAN+rVV10": -0.21, "rev-vdW-DF2": -0.19, "vdW-DF2": -0.21}, {"member": "TiN(111), with a full layer of O in the places of the next N, and H on one O in three", "note": "1.1 per nm²; no bond to the surface; in r²SCAN+rVV10 its class is unchecked against measurements; in RPA its class is unchecked against measurements", "RPA": -0.25, "r²SCAN+rVV10": -0.31, "rev-vdW-DF2": -0.29, "vdW-DF2": -0.32}], "agreement": {"margin": 0.05, "all methods": {"on_each_member's_sign": {"agree": 3, "disagree": 0}, "on_each_pair's_order": {"agree": 2, "disagree": 0, "too_close_to_tell": 1}}, "r²SCAN+rVV10 against RPA": {"on_each_member's_sign": {"agree": 3, "disagree": 0}, "on_each_pair's_order": {"agree": 2, "disagree": 0, "too_close_to_tell": 1}, "mean_difference": -0.05, "mean_absolute_difference_as_percent_of_the_mean_size": 25.9, "mean_absolute_difference_in_changes_between_members_as_percent_of_their_mean_size": 22.2}, "rev-vdW-DF2 against RPA": {"on_each_member's_sign": {"agree": 3, "disagree": 0}, "on_each_pair's_order": {"agree": 2, "disagree": 0, "too_close_to_tell": 1}, "mean_difference": -0.0333, "mean_absolute_difference_as_percent_of_the_mean_size": 17.2, "mean_absolute_difference_in_changes_between_members_as_percent_of_their_mean_size": 22.2}, "vdW-DF2 against RPA": {"on_each_member's_sign": {"agree": 3, "disagree": 0}, "on_each_pair's_order": {"agree": 2, "disagree": 0, "too_close_to_tell": 1}, "mean_difference": -0.0533, "mean_absolute_difference_as_percent_of_the_mean_size": 27.6, "mean_absolute_difference_in_changes_between_members_as_percent_of_their_mean_size": 33.3}}}]}